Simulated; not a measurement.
{"property": "how strain changes a point defect's energies", "host": "cuprite Cu2O", "formula": "Cu2O", "defect": "a vacancy of Cu paired with an interstitial H", "symbol": "v_Cu–H_i", "method": "Plane-wave PAW DFT, in a supercell of 120 sites with one k-point away from Γ, Gaussian smearing of 0.01 eV and no symmetry, at 0 K and without vibrations, dispersion or spin–orbit coupling. Each charge starts from its own lowest site, structure and spin, which a search of many sites, rebonded shapes and random moves had found in r²SCAN and HSE06, without strain and with an older build. HSE06 relaxed the atoms to 0.005 eV/Å without strain, and to 0.01 at each strain of the series. DD-r²SCAN and r²SCAN each moved the atoms again, without strain. Each method has its own lattice and elastic constants, and its cutoff's middle is 510 eV in HSE06, 570 eV in DD-r²SCAN and 570 eV in r²SCAN. DD-r²SCAN is a dielectric-dependent global hybrid on r²SCAN, whose 12.1% of exact exchange is the inverse of r²SCAN's optical permittivity. Each relaxed cell was searched for lower electronic states. A strained one starts from the unstrained structure and magnetic order, so another form may come lower under strain. Dipoles come from the stress less the perfect supercell's, averaged over the defect's own symmetry.", "known_error": "Against measurements, and as a share of their mean size, HSE06 missed the volumes of 12 dopants in Si, Ge, GaAs and diamond by 20% on average, the pressure shifts of 16 levels in Si, Ge, GaAs and InP by 19%, and the traceless dipoles of 6 defects in Si and diamond by 26%, with every clear sign right. Most of those levels' shifts are largely the band's own. No other host was checked, and so no oxide or nitride.", "definitions": "Strain and stress are positive in tension. The conventional cell's a lies along x and its b in the plane of x and y, and tensors are listed as xx, yy, zz, yz, xz and xy. The elastic dipole is minus the formation energy's slope in the strain, with the atoms' chemical potentials fixed. The relaxation volume is that energy's slope in the pressure, where 1 Å³ is 6.24 meV/GPa. It's the crystal's change of volume at a fixed number of sites. An atom's listed neighbours are only its nearest, and may leave out bonds that are over about a tenth longer. So these volumes and the series leave out the new site that a vacancy's atom may take elsewhere, which its formation volume and enthalpy would include. Under biaxial strain the crystal is a film on the named plane with a free face, and under uniaxial stress a bar along the named direction with free sides, both by linear elasticity. Slopes are for the printed orientation under each equivalent plane or direction. The series takes at each sign the one that lowers the energy most, as if the defect could turn. The values hold only for the printed form and its copies under the host's symmetry. Any form on an unlike site or along an unlike bond wasn't strained, though it can lie close in energy and have slopes of the other sign.", "notes": [], "host_crystal": {"space_group": "Pn-3m", "a_b_c_Å": {"HSE06": [4.282, 4.282, 4.282], "DD-r²SCAN": [4.249, 4.249, 4.249], "r²SCAN": [4.247, 4.247, 4.247]}, "volume_per_atom_Å3": {"HSE06": 13.08, "DD-r²SCAN": 12.78, "r²SCAN": 12.77}, "bulk_modulus_GPa": {"HSE06": 114, "DD-r²SCAN": 126, "r²SCAN": 128}, "elastic_constants_in_HSE06_GPa": {"C11": 127, "C12": 108, "C44": 13}, "band_gap_eV": {"HSE06": 1.97, "DD-r²SCAN": 1.83, "r²SCAN": 0.79}, "gap_under_pressure_meV_per_GPa": {"HSE06": 23.9, "DD-r²SCAN": 20.7, "r²SCAN": 18.2}}, "states": [{"charge": 0, "net_spin_μB": 0, "structure_in_HSE06": {"point_group_within_0.1_Å": "3m", "in_words": "One H has 1 O at 0.99 Å, and lies 0.51 Å from a site of Cu, which in the perfect crystal has 2 neighbours at a mean 1.85 Å. The host's other largest moves are O by 0.39 Å and O by 0.35 Å.", "nearest_atoms_Å": ["H 0.00 0.00 0.00", "O -0.57 0.57 -0.57", "O 1.14 -1.14 1.14"]}, "Bader_charges_and_volumes_in_HSE06": "H +0.64 e and 1.8 Å³; the perfect host's Cu +0.58 e and 14.2 Å³; the perfect host's O -1.16 e and 10.9 Å³", "elastic_dipole_eV": {"HSE06": [-8.1, -8.1, -8.1, 0.7, -0.7, 0.7], "DD-r²SCAN": [-11.5, -11.5, -11.5, 0.7, -0.7, 0.7], "r²SCAN": [-12.7, -12.7, -12.7, 0.5, -0.5, 0.5]}, "relaxation_volume_Å3": {"HSE06": -11.4, "DD-r²SCAN": -14.6, "r²SCAN": -15.9}, "slopes_of_the_formation_energy": {"meV_per_%_of_biaxial_strain": {"(0 0 1), (0 1 0), (1 0 0)": {"HSE06": 25, "DD-r²SCAN": 29, "r²SCAN": 32}}, "meV_per_%_of_strain_under_uniaxial_stress": {"[1 1 0], [1 0 -1], [0 1 1]": {"HSE06": 0, "DD-r²SCAN": -1, "r²SCAN": -2}, "[1 0 1], [1 -1 0], [0 1 -1]": {"HSE06": 17, "DD-r²SCAN": 18, "r²SCAN": 15}}}}], "agreement_of_the_methods": "Each of the defect's volumes and slopes has 3 methods. Of the 3 that aren't close to zero, they agree on every sign, and their range is a median 23% of the largest size. With r²SCAN in a supercell of 240 sites with its own shape and k-point, the relaxation volume of the charge 0 is -16.6 Å³ against -15.9, which differs by 5% of the host's volume per atom. Its dipole's components change by up to 0.5 eV and its principal values by 0.6, of at most 13.8.", "series_in_HSE06": {"hydrostatic_pressure": {"volume_change_%": [-1.5, 0.0, 1.5], "pressure_GPa": [1.77, 0.0, -1.64], "band_gap_eV": [2.007, 1.966, 1.925], "charge_0": {"change_in_formation_energy_meV": [-144, 0, 93], "mean_distance_from_H_to_its_1_nearest_O_Å": [1.0, 0.987, 0.975]}}, "biaxial_strain_on_(0 0 1)_unless_another_is_named": {"strain_%": [-2.0, -1.0, 0.0, 1.0, 2.0], "stress_GPa": [-1.04, -0.52, 0.0, 0.51, 1.02], "volume_change_per_unit_strain": 0.3, "band_gap_eV": [1.921, 1.945, 1.966, 1.904, 1.847], "charge_0": {"change_in_formation_energy_meV": [-48, -24, 0, 23, 44], "mean_distance_from_H_to_its_1_nearest_O_Å": [0.991, 0.989, 0.987, 0.984, 0.981]}}, "uniaxial_stress_along_[1 1 0]_unless_another_is_named": {"strain_%": [-1.0, 0.0, 1.0], "stress_GPa": [-0.35, 0.0, 0.35], "volume_change_per_unit_strain": 0.1, "band_gap_eV": [1.945, 1.966, 1.945], "charge_0": {"direction": ["[1 0 1]", null, "[1 1 0]"], "change_in_formation_energy_meV": [-16, 0, 0], "mean_distance_from_H_to_its_1_nearest_O_Å": [0.989, 0.987, 0.987]}}}, "run_times": ["HSE06 relaxation and search for lower states of the perfect supercell, in the DFT code (120 atoms): 37 s on one H200.", "HSE06 relaxation and search for lower states, in the DFT code (120 atoms): 37 s on one H200.", "HSE06 relaxations and searches for lower states under strain of the perfect supercell, in the DFT code, 4 runs (120 atoms): 62 to 123 s each on one H200.", "HSE06 relaxations and searches for lower states under strain, in the DFT code (120 atoms): 245 s on one H200.", "DD-r²SCAN relaxation and search for lower states of the perfect supercell, in the DFT code (120 atoms): 50 s on one H100.", "DD-r²SCAN relaxation and search for lower states, in the DFT code (120 atoms): 45 s on one H200.", "r²SCAN relaxation and search for lower states of the perfect supercell, in the DFT code (120 atoms): 319 s on 8 vCPUs (AMD EPYC).", "r²SCAN relaxation and search for lower states, in the DFT code (120 atoms): 538 s on 8 vCPUs (Intel Xeon).", "r²SCAN relaxation and search for lower states of the perfect supercell, in the DFT code (240 atoms): 395 s on 32 vCPUs (AMD EPYC).", "r²SCAN relaxation and search for lower states, in the DFT code (240 atoms): 396 s on 32 vCPUs (AMD EPYC)."]}